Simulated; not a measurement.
{"subject": "Segregation of H to the Σ5 (310)[001] symmetric tilt boundary of Ir (fcc)", "series": ["Guests at the Σ5 (310)[001] symmetric tilt boundary of Ir (fcc), in which the guest changes", "H at the grain boundaries of Ir (fcc), in which the boundary changes", "H at the Σ5 (310)[001] symmetric tilt boundary of fcc metals, in which the host changes"], "method": "Plane-wave PAW r²SCAN, at a cutoff of 570 eV, with no spin–orbit coupling, zero-point energy or entropy. The periodic cell has 176 sites and one guest for every 0.94 nm² of the boundary, 9.8 Å from its images. Its size is fixed, and its second boundary, whose atoms are held, is 13.8 Å away. The learned potential PET-MAD proposed forms at the boundary from 52 starts. r²SCAN relaxed 13 of those forms, mostly the likeliest to be lowest. The perfect crystal, in a cell of 108 sites, was searched likewise. The starts had the guest both on sites and in holes, and an atom that it replaces goes to the perfect crystal. A guest beside a vacancy wasn't tried, and a large one may lie lower there. Relaxations ran to 0.015 eV/Å, looser than the program's default, on 4 k-points with a Gaussian smearing of 0.25 eV. Each energy is a single point on 23 k-points, at a smearing of 0.15 eV, with a search for lower electronic states, extrapolated to no smearing. In those the program solves a few k-points and interpolates to the rest, which isn't its default, and the search's trials take a coarser mesh. The other cells' meshes are about as dense. The other methods are such single points on r²SCAN's lowest structures, scaled to their own volume of Ir: PBEsol (480 eV, lengths × 0.9959) and RPBE (480 eV, lengths × 1.011). Neighbours are an element's atoms up to 1.25 times as far as its nearest. A segregation energy is a form's energy less that of the guest's lowest form in the perfect crystal, so a negative one means that the boundary binds it. Whether the guest would dissolve or precipitate isn't tested.", "known_errors": "In our tests on 14 cases in metals, twice the area moved the lowest segregation energy by 0.04 eV on average (6% of the mean size, and at most 0.20 eV), and the change in the work of separation by 0.05 eV on average (5% of the mean size, and at most 0.39 eV). Harder searches on other potentials found a form over 0.05 eV lower, in the bulk or at the boundary, in none of 40 random cases, and on the faces in 1 of 40.", "lab_check": "This sort missed its lab check, of segregation energies in metals. Differences between guests' enthalpies in one metal were off by 0.43 eV, or 139% of their measured size. The median of three of our higher-energy boundaries stood for a polycrystal. Ours is the lowest site's energy at 0 K, while a measurement is made hot, and averages over many sites.", "clean_boundary": {"method": "r²SCAN", "crystal": "fcc", "sigma": 5, "disorientation_deg": 36.87, "energy_J_m2": 1.66, "excess_volume_A": 0.41, "work_of_separation_J_m2": 5.01, "roomiest_hole_radius_A": 2.13, "roomiest_hole_radius_in_the_bulk_A": 1.92, "repeat_in_coincidence_cells": 1, "found_by": "A search of 1,660 trials on interatomic potentials, ranked by the learned PET-MAD, varied the grains' slide, the boundary's number of atoms and its repeat, at the crystal's composition. r²SCAN relaxed the lowest candidates, and this is the lowest of those that ended soundly, or the simplest that ties with it."}, "in_the_perfect_crystal": [{"form": "interstitial", "r²SCAN": {"nearest_site_of_the_clean_cell_A": 1.92, "guest_to_neighbours_A": {"Ir": [1.96, 1.96, 1.97, 1.97, 1.97, 1.97]}, "guest_Voronoi_volume_A3": 7.6, "largest_move_of_the_host_A": 0.05, "guest_Bader_charge_e": -0.02}}, {"form": "interstitial", "r²SCAN": {"nearest_site_of_the_clean_cell_A": 1.66, "guest_to_neighbours_A": {"Ir": [1.77, 1.77, 1.77, 1.77]}, "guest_Voronoi_volume_A3": 8.7, "largest_move_of_the_host_A": 0.1, "guest_Bader_charge_e": -0.19, "above_the_lowest_eV": 0.16}}], "at_the_boundary": [{"form": "interstitial, 0.4 Å from the plane", "such_places_per_nm2": 8.56, "r²SCAN": {"nearest_site_of_the_clean_cell_A": 1.64, "guest_to_neighbours_A": {"Ir": [1.73, 1.96, 1.99, 2.02]}, "guest_Voronoi_volume_A3": 10.6, "largest_move_of_the_host_A": 0.09, "guest_Bader_charge_e": -0.06, "segregation_energy_eV": -0.82}}, {"form": "interstitial, 0.2 Å from the plane", "such_places_per_nm2": 17.11, "r²SCAN": {"nearest_site_of_the_clean_cell_A": 1.7, "guest_to_neighbours_A": {"Ir": [1.77, 1.91, 1.95, 2.03]}, "guest_Voronoi_volume_A3": 10.3, "largest_move_of_the_host_A": 0.07, "guest_Bader_charge_e": -0.09, "segregation_energy_eV": -0.75}}, {"form": "interstitial, 0.8 Å from the plane", "such_places_per_nm2": 17.11, "r²SCAN": {"nearest_site_of_the_clean_cell_A": 1.2, "guest_to_neighbours_A": {"Ir": [1.81, 1.86, 1.86]}, "guest_Voronoi_volume_A3": 12.1, "largest_move_of_the_host_A": 1.22, "guest_Bader_charge_e": -0.1, "segregation_energy_eV": -0.45}}, {"form": "interstitial, 2.5 Å from the plane", "such_places_per_nm2": 8.56, "r²SCAN": {"nearest_site_of_the_clean_cell_A": 1.49, "guest_to_neighbours_A": {"Ir": [1.71, 1.89, 1.98, 2.05]}, "guest_Voronoi_volume_A3": 8.2, "largest_move_of_the_host_A": 0.23, "guest_Bader_charge_e": -0.04, "segregation_energy_eV": -0.1}}, {"form": "interstitial, 2.5 Å from the plane", "such_places_per_nm2": 8.56, "r²SCAN": {"nearest_site_of_the_clean_cell_A": 1.75, "guest_to_neighbours_A": {"Ir": [1.81, 1.91, 1.98, 1.98, 1.99, 2.06]}, "guest_Voronoi_volume_A3": 7.4, "largest_move_of_the_host_A": 0.06, "guest_Bader_charge_e": -0.04, "segregation_energy_eV": 0.02}}, {"form": "in place of Ir, 1.1 Å from the plane", "such_places_per_nm2": 8.56, "r²SCAN": {"site_without_the_guest": {"neighbours": "10 Ir at a mean 2.67 Å", "Voronoi_volume_A3": 14.9}, "guest_off_that_site_A": 1.22, "guest_to_neighbours_A": {"Ir": [1.72, 1.75]}, "guest_Voronoi_volume_A3": 13.5, "largest_move_of_the_host_A": 0.2, "guest_Bader_charge_e": -0.08, "segregation_energy_eV": 0.21}}], "lowest_form": {"segregation_energy_eV": {"r²SCAN": -0.82, "PBEsol": -0.76, "RPBE": -0.73}, "agreement": "The methods agree on the sign. In r²SCAN, PBEsol and RPBE the boundary binds the guest. They span 0.09 eV, or 11% of the largest."}, "cohesion": {"method": "The cell is parted at the weakest cut that was found for the clean boundary (others may be as weak) by 13 Å of vacuum, with a dipole correction, and relaxed. The change in the work of separation is the guest's energy on the faces less that in its lowest form at the boundary (Rice and Wang's measure), so a positive one strengthens it and a negative one embrittles it. This is ideal brittle parting, with no plasticity, and it matters only as far as the guest gathers there. r²SCAN relaxed 5 of the potential's forms on the faces.", "lab_check": "This sort passed its lab check, of the sign of a guest's effect on cohesion in metals. Most of those measurements are loose, and the size of the change is unchecked.", "with_the_guest_in_its_lowest_form_on_or_just_under_either_face": {"form": "added, 0.9 Å beyond the outermost plane of a face", "r²SCAN": {"guest_to_neighbours_A": {"Ir": [1.79, 1.8]}, "largest_move_of_the_host_A": 0.04, "guest_Bader_charge_e": -0.17, "change_in_work_function_eV": 0.01, "segregation_energy_eV": -1.87}, "change_in_work_of_separation_eV_per_guest": {"r²SCAN": -1.05, "PBEsol": -0.95, "RPBE": -0.95}, "at_this_coverage": {"r²SCAN": {"J_m2": -0.18, "percent_of_the_clean_work": -3.6}}, "agreement": "The methods agree on the sign. In r²SCAN, PBEsol and RPBE it lowers the work of separation of the boundary. They span 0.10 eV, or 10% of the largest."}, "with_the_guest_left_where_that_cut_finds_it": "the same form"}, "structure": {"about": "The lowest form at the boundary, relaxed in r²SCAN, in Å, from the guest outwards. The boundary is normal to z.", "cell": [[7.69, 6.079, 0.0], [-7.69, 6.079, 0.0], [0.0, 0.0, 27.56]], "atoms": "H 0.00 0.00 0.00; Ir -0.02 -0.69 1.59; Ir -0.02 -0.03 -1.96; Ir 1.92 0.47 -0.17; Ir -1.96 0.47 -0.17; Ir -0.02 2.45 -0.69; Ir 1.92 -1.88 -1.40; Ir -1.95 -1.88 -1.40; Ir 1.92 1.15 2.24; Ir -1.95 1.15 2.24; Ir 1.91 -2.60 1.01; Ir -1.94 -2.60 1.01; Ir 1.91 1.77 -2.51; Ir -1.94 1.77 -2.51; Ir -0.02 -3.68 -0.68; Ir -0.02 -2.46 -3.13; Ir -0.02 0.58 3.97; Ir -0.02 2.99 2.73; Ir 1.91 -1.29 3.34; Ir -1.95 -1.29 3.34; Ir 1.91 3.48 1.01; Ir -1.94 3.48 1.01; Ir -0.02 -3.11 2.75; Ir 3.83 -0.66 1.51; Ir -3.86 -0.66 1.51; Ir 3.83 -0.03 -1.91; Ir 1.91 -0.65 -3.78; Ir -1.94 -0.65 -3.78; Ir -3.86 -0.03 -1.91; Ir -0.02 1.17 -4.36; Ir 3.83 2.39 -0.68; Ir -3.86 2.39 -0.68; Ir -0.02 3.62 -3.13; Ir 1.90 4.21 -1.40; Ir -1.94 4.20 -1.40; Ir 1.90 -4.31 -2.50; Ir -1.94 -4.31 -2.50; Ir -0.02 -1.89 5.18; Ir 1.91 2.38 4.61; Ir 3.83 -2.46 -3.13; Ir -1.94 2.38 4.61; Ir 3.83 0.56 3.96; Ir -3.86 -2.46 -3.13; Ir -3.87 0.56 3.96; Ir 3.83 2.99 2.74; Ir -3.86 2.99 2.74; Ir -0.02 5.42 1.50; Ir -0.02 -1.27 -5.57; Ir 5.75 0.46 -0.18; Ir -5.78 0.46 -0.18; Ir 3.83 1.16 -4.35; Ir -3.86 1.16 -4.35; Ir 1.91 -0.06 5.78; Ir 1.91 3.00 -4.95; Ir -1.94 -0.06 5.78; Ir -1.94 3.00 -4.95; Ir 1.91 -3.09 -4.95; Ir -1.94 -3.09 -4.95; Ir 1.91 -3.71 4.61; Ir -1.94 -3.71 4.61; Ir 5.75 1.14 2.23; Ir -5.79 1.14 2.23; Ir -0.02 6.05 -1.90; Ir 1.91 0.57 -6.20; Ir -1.94 0.57 -6.20; Ir -0.02 -4.92 -4.34; Ir -0.01 1.76 6.41; Ir -0.02 4.19 5.18; Ir 3.83 -1.89 5.18; Ir -3.86 -1.89 5.18; Ir 5.75 -1.29 3.33; Ir -0.02 -5.52 3.96; Ir -5.79 -1.29 3.33; Ir 3.83 -1.27 -5.57; Ir -3.86 -1.27 -5.57; Ir 5.75 -0.65 -3.78; Ir -5.78 -0.65 -3.78; Ir -0.02 2.37 -6.77; Ir -0.02 4.81 -5.57; Ir -0.01 -0.69 7.60; Ir 3.83 1.76 6.40; Ir -3.86 1.76 6.40; Ir 1.91 -2.48 7.02; Ir -1.94 -2.48 7.02; Ir -0.02 -3.71 -6.76; Ir -0.01 -4.32 6.40; Ir 1.91 -1.87 -7.39; Ir -1.94 -1.87 -7.39; Ir -0.01 -0.06 -8.01; Ir 1.91 3.60 7.03; Ir 3.83 2.37 -6.76; Ir -1.94 3.60 7.03; Ir -3.86 2.37 -6.76; Ir 5.75 -0.06 5.78; Ir -5.78 -0.06 5.78; Ir 5.75 0.57 -6.19; Ir -5.78 0.57 -6.19; Ir 1.91 1.16 8.22; Ir -1.94 1.16 8.22; Ir 3.83 -0.68 7.60; Ir -3.86 -0.68 7.60; Ir 1.91 4.21 -7.39; Ir -1.94 4.21 -7.39; Ir 3.83 -0.06 -8.01; Ir -3.86 -0.06 -8.01; Ir 1.91 1.77 -8.61; Ir -1.94 1.77 -8.61; Ir -0.01 5.40 7.60; Ir -0.01 2.98 8.84; Ir -0.01 -3.11 8.84; Ir -0.02 -2.49 -9.18; Ir 1.91 -1.27 9.44; Ir -1.94 -1.27 9.44; Ir 1.91 -4.30 -8.61; Ir -1.94 -4.30 -8.61; Ir -0.02 3.59 -9.18; Ir -0.01 6.02 -8.01; Ir -0.02 0.54 10.01; Ir 1.91 -0.68 -9.83; Ir -1.94 -0.68 -9.83; Ir 3.83 2.97 8.84; Ir -3.86 2.97 8.84; Ir 5.75 1.16 8.22; Ir -5.78 1.16 8.22; Ir 3.83 -2.49 -9.18; Ir -3.86 -2.49 -9.18; Ir -0.01 1.17 -10.45; Ir 3.83 0.54 10.01; Ir -3.86 0.54 10.01; Ir 1.91 2.35 10.66; Ir -1.94 2.35 10.66; Ir 5.75 -1.27 9.45; Ir -5.78 -1.27 9.45; Ir 3.83 1.17 -10.45; Ir -3.86 1.17 -10.45; Ir 5.75 -0.68 -9.83; Ir -5.78 -0.68 -9.83; Ir -0.01 -1.87 11.28; Ir -0.02 -5.54 10.01; Ir 1.91 -3.73 10.66; Ir -1.94 -3.73 10.66; Ir -0.01 -4.91 -10.45; Ir 1.91 2.97 -11.05; Ir -1.93 2.97 -11.05; Ir -0.01 -1.27 -11.55; Ir 1.91 -3.11 -11.05; Ir -1.93 -3.11 -11.05; Ir 1.91 -0.08 11.88; Ir -1.94 -0.08 11.88; Ir -0.01 4.21 11.28; Ir 3.83 -1.87 11.28; Ir -3.86 -1.87 11.28; Ir 3.83 -1.27 -11.55; Ir -3.86 -1.27 -11.55; Ir 1.91 0.54 -12.28; Ir -1.94 0.54 -12.28; Ir -0.01 1.77 12.38; Ir -0.01 4.81 -11.55; Ir -0.01 2.47 -12.77; Ir 3.83 1.77 12.38; Ir -3.86 1.77 12.38; Ir -0.01 -4.31 12.38; Ir 5.76 -0.08 11.88; Ir -5.78 -0.08 11.88; Ir -0.01 -3.61 -12.77; Ir 1.91 -2.50 13.11; Ir -1.94 -2.50 13.11; Ir 3.83 2.47 -12.77; Ir 5.75 0.54 -12.28; Ir -3.86 2.47 -12.77; Ir -5.78 0.54 -12.28; Ir -0.01 -0.57 13.60; Ir 1.91 3.58 13.11; Ir -1.94 3.58 13.11; Ir 3.83 -0.57 13.60; Ir -3.86 -0.57 13.60; Ir -0.01 5.51 13.60"}, "run_times": ["relaxations with the learned potential PET-MAD, which propose the guest's sites, 3 runs (108 to 176 atoms): 157 to 587 s each on 16 vCPUs (AMD EPYC).", "r²SCAN relaxation, 4 runs (108 to 109 atoms): 135 to 342 s each on 8 vCPUs (AMD EPYC).", "r²SCAN single point, with a search for lower electronic states, in the DFT code (108 atoms): 302 s on 16 vCPUs (AMD EPYC).", "r²SCAN single point, with a search for lower electronic states, in the DFT code, 2 runs (109 atoms): 42 to 46 s each on one H100.", "PBEsol stresses of the perfect crystal, for its lattice, in the DFT code (1 atoms): 5 s on 16 vCPUs (AMD EPYC).", "PBEsol single point, with a search for lower electronic states, in the DFT code, 6 runs (108 to 177 atoms): 21 to 58 s each on one H200.", "RPBE stresses of the perfect crystal, for its lattice, in the DFT code (1 atoms): 5 s on 16 vCPUs (AMD EPYC).", "RPBE single point, with a search for lower electronic states, in the DFT code (109 atoms): 26 s on one H100.", "RPBE single point, with a search for lower electronic states, in the DFT code, 5 runs (108 to 177 atoms): 22 to 58 s each on one H200.", "r²SCAN relaxation (176 atoms): 16 s on one H100.", "r²SCAN relaxation, 7 runs (176 to 177 atoms): 603 to 1,077 s each on 16 vCPUs (AMD EPYC, Intel Xeon).", "r²SCAN relaxation, 15 runs (176 to 177 atoms): 14 to 38 s each on one H200.", "r²SCAN single point, with a search for lower electronic states, in the DFT code, 10 runs (176 to 177 atoms): 59 to 112 s each on one H200."]}